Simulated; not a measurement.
{"property": "energy of slip along a plane", "host": "SiC", "host_structure": "zinc-blende", "slip": "slip by 1/6[1 1 -2] on (1 1 1), in the glide set", "condition": "10×10²⁰ free electrons per cm³", "series": ["The slip by 1/6[1 1 -2] on (1 1 1), in the glide set in zinc-blende SiC, by free carriers"], "definition": "It's the generalised stacking-fault energy: the excess over the perfect crystal, for each unit of area, as the crystal above a plane slips on that below. Its highest value is the unstable fault energy, and isn't a dislocation's Peierls barrier. On the straight path the atoms and the cell relax only along the normal. No atom relaxes along the vector, and the plane keeps its smallest cell, so a lower route may exist. The carriers have a uniform background of opposite charge in place of dopants, in the neutral crystal's lattice. The smearing weakens their binding, and a deep level can draw only on the carriers of this short cell.", "method": "r²SCAN, with plane waves and PAW, in a leaning periodic cell of 18 atoms with no vacuum, and one slip plane in its 23 Å. The learned potential PET-MAD mapped 77 shifts, up to 0.6 Å to either side of the straight path, in the unstrained neutral crystal. It found no route over 4% lower, and r²SCAN's top fell by under 2% when it was shaken and freed sideways. The plane waves faded out smoothly about a cutoff of 390 eV, with Gaussian smearing of 0.1 eV, and energies are taken to zero width. It was relaxed on 12×12×1 k-points, and its energy is on 26×26×2. The DFT code's search for lower electronic states ran on each final structure, and included magnetic ones. HSE06, PBEsol and LDA repeated the highest points and the end as single points on r²SCAN's structures, at 390, 390 and 390 eV. The structures were scaled by 1.000 for PBEsol and 0.994 for LDA, which brings the pure host to that functional's own volume. HSE06 took the coarser mesh, and its energies add r²SCAN's change from that to the finer one. There is no spin–orbit coupling, and no vibration or temperature. Neighbours are listed out to 2.30 Å, or to 1.22 times the nearest one's distance if that is more.", "known_errors": "The energy of slip hasn't been checked against measurements. Cells half as long again moved six curves' tops by 0.3% on average. A search on a wider grid, with about four times the points, found no lower unbroken path for any of 20 curves drawn at random. The effect of strain or of carriers hasn't been checked against measurements.", "geometry_r2SCAN": {"vector_in_the_printed_cells_ang": [1.54, 0.889, 0.0], "its_length_ang": 1.778, "gap_between_the_atomic_planes_ang": 0.629}, "straight_path": {"highest_energy_mJ_per_m2": {"r2SCAN": 3079, "HSE06": 3140, "PBEsol": 2948, "LDA": 3043}, "agreement": "The methods agree on the sign. They span 192, or 6% of their mean size.", "its_share_of_the_vector": 0.5, "steepest_slope_r2SCAN_GPa": 54.61, "curve_r2SCAN": {"share_of_the_vector": [0.1, 0.2, 0.3, 0.4, 0.5, 0.6, 0.7, 0.8, 0.9, 1.0], "energy_mJ_per_m2": [440, 1353, 2249, 2858, 3079, 2882, 2293, 1415, 514, 78.6], "restoring_stress_GPa": [43.58, 54.45, 43.92, 23.84, 0.69, -22.61, -42.8, -53.56, -43.05, 0.0], "expansion_along_the_normal_ang": [0.02, 0.05, 0.09, 0.11, 0.12, 0.12, 0.09, 0.06, 0.03, 0.02], "shortest_distance_across_the_plane_ang": ["C–Si 1.82", "C–Si 1.78", "C–Si 1.76", "C–Si 1.75", "C–Si 1.74", "C–Si 1.75", "C–Si 1.76", "C–Si 1.78", "C–Si 1.82", "C–Si 1.89"]}, "at_the_highest_point_r2SCAN": {"on_the_coarser_mesh_mJ_per_m2": 3083, "nearest_inequivalent_atoms": [{"element": "C", "height_ang": -2.89, "neighbours_ang": "1 Si at 1.881, 3 Si at 1.889", "bader_charge_e": -2.89}, {"element": "Si", "height_ang": -2.26, "neighbours_ang": "1 C at 1.851, 3 C at 1.889", "bader_charge_e": 2.9}, {"element": "C", "height_ang": -0.41, "neighbours_ang": "2 Si at 1.743, 1 Si at 1.851", "bader_charge_e": -2.83}, {"element": "Si", "height_ang": 0.41, "neighbours_ang": "2 C at 1.743, 1 C at 1.861", "bader_charge_e": 2.8}, {"element": "C", "height_ang": 2.27, "neighbours_ang": "1 Si at 1.861, 3 Si at 1.887", "bader_charge_e": -2.92}, {"element": "Si", "height_ang": 2.9, "neighbours_ang": "1 C at 1.876, 3 C at 1.887", "bader_charge_e": 2.89}], "cell_ang": [[3.08, 0.0, 0.0], [1.54, 2.668, 0.0], [0.77, 0.445, 22.761]], "atoms_ang": ["Si 1.540 0.889 0.320", "C 1.540 0.889 2.205", "Si 3.080 1.779 2.836", "C 3.080 1.779 4.720", "Si 4.621 2.668 5.354", "C 4.621 2.668 7.235", "Si 1.540 0.889 7.871", "C 1.540 0.889 9.722", "Si 3.851 2.223 10.538", "C 3.851 2.223 12.399", "Si 0.770 0.445 13.031", "C 0.770 0.445 14.906", "Si 2.310 1.334 15.542", "C 2.310 1.334 17.422", "Si 3.851 2.223 18.053", "C 3.851 2.223 19.936", "Si 0.770 0.445 20.567", "C 0.770 0.445 22.451"]}}, "energy_at_the_straight_path's_end_mJ_per_m2": {"r2SCAN": 78.6, "HSE06": 70.0, "PBEsol": 58.7, "LDA": 62.1}, "perfect_crystal_r2SCAN": {"space_group": "F-43m (216)", "unstrained_cell_to_which_the_indices_refer": {"a_ang": 4.356, "b_ang": 4.356, "c_ang": 4.356, "alpha": 90.0, "beta": 90.0, "gamma": 90.0}, "bulk_modulus_at_fixed_shape_and_sites_GPa": 227, "unstrained_gap_eV": 1.72, "atoms": [{"element": "Si", "neighbours_ang": "4 C at 1.886", "bader_charge_e": 2.88}, {"element": "C", "neighbours_ang": "4 Si at 1.886", "bader_charge_e": -2.9}]}, "run_times": ["r²SCAN relaxation of the perfect crystal, in the DFT code (2 atoms): 8 s on 8 vCPUs (AMD EPYC).", "a search of paths of slip on the learned potential PET-MAD (10 atoms): 20 s on 16 vCPUs (AMD EPYC).", "r²SCAN single points of the perfect crystal, in the DFT code (18 atoms): 123 s on 8 vCPUs (Intel Xeon).", "r²SCAN relaxations and single points along a slip, in the DFT code, 2 runs (18 atoms): 197 to 3,034 s each on 16 vCPUs (Intel Xeon).", "HSE06 single points on r²SCAN's structures, in the DFT code (18 atoms): 114 s on 16 vCPUs (AMD EPYC).", "PBEsol search for the perfect crystal's volume, in the DFT code (2 atoms): 3 s on 8 vCPUs (AMD EPYC).", "PBEsol single points on r²SCAN's structures, in the DFT code (18 atoms): 67 s on 16 vCPUs (AMD EPYC).", "LDA search for the perfect crystal's volume, in the DFT code (2 atoms): 4 s on 8 vCPUs (AMD EPYC).", "LDA single points on r²SCAN's structures, in the DFT code (18 atoms): 147 s on 16 vCPUs (Intel Xeon)."]}